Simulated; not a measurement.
{"material": "P-6m2 WC(10-10) on P-4m2 InGaP₂(001) [zincblende (100)]", "family": "metals on semiconductors and insulators", "design": {"substrate": "InGaP2", "film": "WC", "fit": 1}, "method": "One abrupt interface between two stoichiometric slabs in vacuum, at 0 K, with the film strained to the substrate. Indices are on the axes of each space group's standard setting. Each crystal was relaxed beforehand in r²SCAN+rVV10 in VASP. The learned potential PET-MAD ranked its faces and endings, and with D3 chose the arrangement, and but for magnetic metals and some other magnets set the film's thinning and inner displacements and each slab's far face, which DFT holds as they are. r²SCAN+rVV10 in our DFT code (PAW, 480 eV, dipole correction) relaxed up to 6 Å on each side of the interface, and the same atoms of each slab alone, for up to three pairs of endings. The values are those of the pair with the highest work of separation less the cost of its two cuts, which is the potential's less what the bare slabs gain in DFT. Band edges are those of the unstrained bulk crystals in HSE06, plus any spin–orbit shift from r²SCAN in VASP, lined up by the atoms' potentials in each slab's middle, and followed to the interface along any field there.", "check_against_measurements": {"summary": "The barriers were compared with published measurements on 249 pairs, whatever face was measured and with a pair's two barriers related by its measured gap, and were 0.45 eV off for electrons and 0.53 for holes (root mean square), with the largest misses on wide gaps. Their differences between two substrates under one metal beat predicting none, though for electrons only narrowly without the gaps of over 5 eV, but those between two metals on one substrate didn't: they were 0.44 eV off against 0.38, though 70% of those measured at 0.2 eV or more had the right sign. The works were compared with those of 62 pairs, mostly from liquid drops on ceramics or glass and then raised by 28% (the median by which the solid metals' calculated surface energies exceed their liquids' measured surface tensions), and were 0.76 J/m² too high on average, most of all on nitrides, SiC and diamond, and their differences were worse than predicting none (1.04 against 0.54 J/m²). The dipole is unchecked. Where two metals' barriers were calculated to differ by 0.65 eV or more, the measured difference was typically a third of that, so a ranking of metals is the calculation's, and may not hold in real contacts. The 25 electron barriers that were calculated at 0.6 eV or less, with 1.5 eV or more for holes, were 0.5 eV too low on average. About a fifth of the library was added after this comparison: most of its magnets, ordered alloys and semimetals, every crystal of over 24 atoms, and those with Pr, Nd or a noble gas. Eleven electron barriers with those metals, seven of them Cr's, were then 0.77 eV off, or 0.43 without Cr on BN, which was 2.2 eV too low. Three more were stopped unfinished.", "properties": {"electron barrier": {"bar": "missed, with an error in a change of substrate of 0.63 eV, against a bar of 0.40 and 1.31 for predicting no change", "least_change_taken_as_resolved": "0.65 eV"}, "hole barrier": {"bar": "missed, with an error in a change of substrate of 0.80 eV, against a bar of 0.40 and 1.71 for predicting no change", "least_change_taken_as_resolved": "0.8 eV"}}, "failed": {"a barrier's change between two metals on one substrate": "an error of 0.44 eV, against a bar of 0.40 and 0.38 for predicting no change", "work of separation": "an error in a change of 1.04 J/m², against a bar of 0.45 and 0.54 for predicting no change"}}, "warnings": ["Under this face, InGaP₂'s ordered cell has planes with unlike shares of In and Ga, where a random alloy's are alike. So its bare levels and the values belong to this ordering and ending, and needn't be the alloy's.", "InGaP₂ is a small ordered cell, which stands for a crystal whose mixed atoms are usually disordered. Its gap and band edges may differ from a random one's by a few tenths of an eV.", "Nothing tests how far the two crystals would react in time, or whether this interface could be grown. Other faces, endings or oxygen contents can give very different values."], "caution": "Some of these results are doubtful; see the notes after them.", "substrate": {"formula": "InGaP2", "space_group": "P-4m2", "lattice_lengths_A": [3.985, 3.985, 5.709], "face": "(001)", "cells_in_the_ending": 2, "outer_planes_before_relaxing": "Ga, P₂ at 1.3 Å, In₂ at 2.9 Å", "on_the_relaxed_bare_face": "each element's outermost atom lies at a depth of 0.0 Å for Ga, 0.1 Å for P and 1.7 Å for In", "hse06_gap_eV": 1.78, "r2scan_rvv10_gap_without_spin_orbit_coupling_eV": 1.39, "spin_orbit_coupling_included": true, "bare_ionisation_energy_eV": 5.33, "bare_electron_affinity_eV": 3.55}, "film": {"formula": "WC", "space_group": "P-6m2", "lattice_lengths_A": [2.905, 2.905, 2.833], "face": "(10-10)", "cells_in_the_ending": 1, "outer_planes_before_relaxing": "C, W at 0.8 Å, C at 2.5 Å", "on_the_relaxed_bare_face": "each element's outermost atom lies at a depth of 0.0 Å for C and 0.6 Å for W", "note": "The lattice lengths are the unstrained crystal's, and the bare levels the strained film's.", "bare_work_function_eV": 5.55}, "fit": "4 cells of WC(10-10) on 2 of InGaP₂(001), with [1-210] along [110], in 31.8 Å² and 72 atoms; the film is strained by −0.5% and −3.0% in the plane and +1.1% along its normal", "values": {"electron_barrier_eV": 1.08, "hole_barrier_eV": 0.7, "work_of_separation_J_per_m2": 1.93, "shortest_distance_across_A": 1.82, "interface_dipole_eV": 0.91}, "standard_errors": {}, "definitions": {"electron_barrier_eV": "The substrate's conduction edge less the Fermi level.", "hole_barrier_eV": "The Fermi level less the substrate's valence edge.", "work_of_separation_J_per_m2": "The energy to part the interface into two relaxed slabs, with the film still strained.", "shortest_distance_across_A": "The shortest distance between an atom of the substrate and one of the film.", "interface_dipole_eV": "How far joining raises the film's levels against the substrate's, from where a common vacuum level puts them."}, "search": ["the learned potential PET-MAD, with D3's dispersion, relaxed 32 placings of 2 pairs of endings, and has a work of separation of 1.25 J/m² for this one", "InGaP₂(001) is made neutral by a partly filled outer plane, and ends, before relaxing and in 2 cells of its face, in Ga, P₂ at 1.3 Å, In₂ at 2.9 Å", "WC ends, before relaxing and in one cell of its face, in C, W at 0.8 Å, C at 2.5 Å", "InGaP₂'s indices are on its ordered cell's axes, and its (001) is the (100) face of its parent zincblende"], "other_endings": ["in the same DFT with InGaP₂ ending in In, P₂ at 1.5 Å, Ga₂ at 2.9 Å, which ranks 1.08 J/m² behind: electron barrier 1.63 eV, hole barrier 0.15 eV, dipole +0.79 eV and work of separation 0.92 J/m², with a bare ionisation energy of 4.91 eV for InGaP₂ and C–In nearest across (its joined cell's furthest atom, of In, moved 0.35 Å; less sure, for charge in r²SCAN's own bands)"], "bonding": "shortest distance across 1.82 Å (C–P, the film's atom first); contacts within 1.17 times their covalent radii and 0.7 Å of both atoms' shortest: C–P 9.4 per nm² at 1.82–1.93 Å, C–Ga 3.1 per nm² at 2.09 Å, W–P 3.1 per nm² at 2.50 Å", "structure": {"cell_A": [[3.985, 3.985, 0.0], [-3.985, 3.985, 0.0], [0.0, 0.0, 48.0]], "symbols": "Ga P P In In P P Ga Ga P P In In P P Ga Ga P P In In P P Ga Ga P P In In P P Ga W C W C W C W C W C W C W C W C W C W C W C W C W C W C W C W C W C W C W C W C", "substrate_atoms": 32, "positions_from_the_learned_potential_A": [[-1.99, 5.98, 7.39], [1.99, 4.18, 7.47], [-1.99, 3.79, 7.47], [-0.0, 7.97, 9.11], [-0.0, 3.98, 9.11], [0.0, 5.97, 10.67], [-0.0, 1.99, 10.67], [1.99, 1.99, 11.97], [-1.99, 1.99, 11.97], [1.99, 3.98, 13.28], [-1.99, 3.98, 13.28], [0.0, 0.0, 14.82], [0.0, 3.98, 14.82], [0.0, 5.98, 16.37], [0.0, 1.99, 16.37], [1.99, 1.99, 17.68], [-1.99, 1.99, 17.68], [1.99, 3.98, 18.99], [-1.99, 3.98, 18.99], [0.0, 0.0, 20.53], [0.0, 3.98, 20.53], [0.0, 5.98, 22.08], [0.0, 1.99, 22.08], [1.99, 1.99, 23.39], [-1.99, 1.99, 23.39], [2.06, 3.99, 24.72], [-2.0, 3.98, 24.68], [-3.88, 3.93, 26.34], [-0.02, 3.93, 26.17], [-0.68, 6.0, 27.82], [-0.27, 2.02, 27.77], [1.58, 5.19, 28.02], [1.83, 6.1, 40.61], [-0.16, 2.12, 39.85], [-1.16, 3.12, 38.14], [2.83, 5.11, 37.28], [1.83, 6.1, 35.59], [-0.16, 2.12, 34.73], [-1.15, 3.12, 33.05], [2.83, 5.11, 32.19], [1.83, 6.13, 30.54], [-0.14, 2.11, 29.62], [-0.16, 4.11, 40.61], [1.83, 4.11, 39.85], [0.84, 5.11, 38.14], [0.84, 3.11, 37.28], [-0.16, 4.11, 35.59], [1.84, 4.11, 34.73], [0.84, 5.11, 33.05], [0.84, 3.11, 32.18], [-0.17, 4.11, 30.51], [1.82, 4.14, 29.7], [3.83, 4.11, 40.61], [-2.15, 4.11, 39.85], [0.84, 1.12, 38.14], [0.84, 7.1, 37.28], [3.83, 4.11, 35.59], [-2.15, 4.11, 34.73], [0.84, 1.13, 33.04], [0.83, 7.1, 32.21], [3.84, 4.11, 30.5], [-2.15, 4.11, 29.86], [1.83, 2.12, 40.61], [-0.16, 6.1, 39.85], [2.83, 3.12, 38.14], [-1.16, 5.11, 37.28], [1.83, 2.12, 35.59], [-0.16, 6.1, 34.73], [2.83, 3.12, 33.05], [-1.15, 5.11, 32.2], [1.84, 2.12, 30.48], [-0.16, 6.1, 29.63]], "relaxed_positions_A": [[-1.99, 5.98, 7.39], [1.99, 4.18, 7.47], [-1.99, 3.79, 7.47], [-0.0, 7.97, 9.11], [-0.0, 3.98, 9.11], [0.0, 5.97, 10.67], [-0.0, 1.99, 10.67], [1.99, 1.99, 11.97], [-1.99, 1.99, 11.97], [1.99, 3.98, 13.28], [-1.99, 3.98, 13.28], [0.0, 0.0, 14.82], [0.0, 3.98, 14.82], [0.0, 5.98, 16.37], [0.0, 1.99, 16.37], [1.99, 1.99, 17.68], [-1.99, 1.99, 17.68], [1.99, 3.98, 18.99], [-1.99, 3.98, 18.99], [0.0, 0.0, 20.53], [0.0, 3.98, 20.53], [0.0, 5.98, 22.08], [0.0, 1.99, 22.08], [1.99, 1.99, 23.39], [-1.99, 1.99, 23.39], [2.14, 3.94, 24.7], [-2.04, 4.0, 24.7], [-3.92, 3.78, 26.5], [0.04, 3.91, 26.07], [-1.74, 5.53, 28.37], [-0.66, 2.12, 27.79], [1.06, 5.51, 27.83], [1.39, 6.5, 40.55], [-0.6, 2.51, 39.78], [-1.6, 3.51, 38.08], [2.39, 5.5, 37.21], [1.39, 6.5, 35.53], [-0.6, 2.51, 34.67], [-1.59, 3.51, 32.99], [2.4, 5.5, 32.1], [1.39, 6.49, 30.43], [-0.57, 2.49, 29.56], [-0.6, 4.51, 40.55], [1.39, 4.51, 39.78], [0.4, 5.5, 38.08], [0.4, 3.51, 37.21], [-0.6, 4.51, 35.53], [1.4, 4.51, 34.67], [0.4, 5.51, 32.98], [0.4, 3.51, 32.15], [-0.6, 4.49, 30.49], [1.37, 4.54, 29.65], [3.39, 4.51, 40.55], [-2.59, 4.51, 39.78], [0.4, 1.52, 38.08], [0.4, 7.5, 37.21], [3.39, 4.51, 35.53], [-2.59, 4.51, 34.67], [0.4, 1.52, 32.99], [0.4, 7.49, 32.11], [3.37, 4.51, 30.41], [-2.56, 4.54, 29.7], [1.39, 2.51, 40.55], [-0.6, 6.5, 39.78], [2.39, 3.51, 38.08], [-1.6, 5.5, 37.21], [1.39, 2.51, 35.53], [-0.6, 6.5, 34.67], [2.4, 3.51, 32.99], [-1.59, 5.5, 32.16], [1.39, 2.53, 30.5], [-0.66, 6.44, 29.69]], "largest_force_eV_per_A": 0.026}, "notes_on_the_results": {"known_limit": "Against measurements of liquid metals on crystals with a gap, this method's works of separation did worse than predicting no change. They are those of ideal, clean faces, and can be many times the measured ones, above all on diamond, SiC and nitrides. ", "warnings": ["InGaP₂'s bare levels, and so the dipole, are those of its partly filled plane, and may be far from a real surface's. So may the line-up, where the crystals hardly bond.", "The joined cell has rearranged, moving an atom of P in InGaP₂ by 1.9 Å, and another search could end elsewhere.", "The crystals have begun to react or mix, and the values include that. These atoms have lost at least half of their shortest bonds to their own crystal, and are bonded to the other: 1 P of InGaP₂ (from In to C)."]}, "run_times": ["structure search with the learned potential PET-MAD and D3 (72 atoms): 124 s on 16 vCPUs (AMD EPYC).", "r²SCAN+rVV10 potentials and edges of a bulk crystal in our DFT code (4 atoms): 5 s on 16 vCPUs (AMD EPYC).", "HSE06 band edges of a bulk crystal in our DFT code (4 atoms): 8 s on 16 vCPUs (AMD EPYC).", "r²SCAN+rVV10 relaxation of a slab in our DFT code, 5 runs (32 to 72 atoms): 28 to 478 s each on 16 vCPUs (AMD EPYC, Intel Xeon).", "r²SCAN+rVV10 single point of a slab in our DFT code, 5 runs (32 to 72 atoms): 30 to 219 s each on 16 vCPUs (Intel Xeon)."]}